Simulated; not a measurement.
{"property": "nucleation of a metal on a surface: a small cluster, flat against heaped", "metal": "In", "atoms": 6, "substrate": "Ru(0001), with a quarter layer of O in hcp hollows (2×2)", "series": ["In clusters on Ru(0001), with a quarter layer of O in hcp hollows (2×2), by the number of atoms", "Clusters of 6 atoms on Ru(0001), with a quarter layer of O in hcp hollows (2×2), by the metal", "Clusters of 6 In atoms, by the substrate"], "slab": "The slab was cut from the bulk crystal, with 4 atomic layers. The lowest 2 are held at the bulk's places. Its cell has 68 atoms.", "method": "Plane-wave PAW DFT, with a dipole correction, a 3×3 k-mesh and 0.15 eV of Gaussian smearing, from which the energies are extrapolated to none. r²SCAN+rVV10 (cutoff 570 eV) chose the structures. RPBE (510 eV) and PBEsol (510 eV) relaxed those again wherever they give a value, with no wider search. All are on r²SCAN+rVV10's lattice. In the DFT code each final energy had a search for lower electronic states with collinear spins, which doesn't try every magnetic order. There is no spin–orbit, zero-point or thermal term, and no vibrations were calculated. The free atom is in each method's lowest state, which needn't be the real atom's.", "search": "The learned potentials PET-MAD-S v1.6.0 and PET-OMat-S v1.0.0 (with D3) and a third one relaxed 550 random, grown and altered starts, and any that split or came within 4.3 Å of its periodic image was dropped. r²SCAN+rVV10 at 450 eV on a 2×2 k-mesh shifted off Γ began to relax 23 of their low structures, and went on with 8, of which 3 had the full settings. A potential also chose some of the relaxations' steps, but every structure here ends on DFT's own forces (at most 0.06 eV/Å, or 0.08 in the other relaxed methods).", "definitions": "A cluster is heaped if an atom sits on top of others, or stands over 1.2 Å above one and clearly further from the slab, so an upright one counts. Any other is called flat, and can be tilted, puckered or even three-dimensional. Either may be a saddle. One under which a bond of the slab has parted counts apart, as reacted. Reactions, alloying and defects weren't searched for. But for their difference, the energies are of the lower of flat and heaped, and a positive binding is a gain.", "known_errors": "This method missed our own marks against measurements. In r²SCAN+rVV10, dimers' binding on metals had a median error of 47% (0.09 eV; always guessing the measured median gives 34%), too strong in 6 of 14, with the right sign in 10 of 11 changes over 0.1 eV. Lone atoms' binding, nearly all on metals, had a median error of 26% (0.53 eV; always guessing the measured median gives 15%), too strong in 21 of 26, with the right sign in 48 of 62 changes over 0.1 eV. Whether the flat cluster of six is the lower gave the observed wetting in 50 of 59 pairs, and wrongly said 'wets' in 9 and 'does not wet' in 0, while guessing that metals alone are wetted gets 50. No nitride, silica or passivated face was among these. A search of twice the effort from another seed, on 25 random pairs of this sort, ended over 0.1 eV lower for 8 of 129 structures and as much higher for 1 (by at most 1.2 eV, or 11% of that one's binding against free atoms). It found 6 forms that the first hadn't, and missed 3. With a denser mesh (and a metal one layer thicker) or a wider sheet, the binding per atom of 12 clusters of four against free atoms moved by at most 0.09 eV (2%). Heaped less flat moved by at most 0.11 eV (10% of its mean size), but for one case whose new search missed the lowest heap, by 2.0 eV.", "doubts": ["Some of these results are doubtful; see the notes after them."], "energies_eV": {"heaped less flat, for the whole cluster (positive if flat is lower)": {"r²SCAN+rVV10": 0.77, "PBEsol": 0.74}, "binding per atom, against lone adatoms": {"r²SCAN+rVV10": 0.09, "PBEsol": 0.12}, "binding of the last atom, against a lone adatom": {"r²SCAN+rVV10": 0.09, "PBEsol": 0.1}, "binding per atom, against free atoms": {"r²SCAN+rVV10": 3.23, "PBEsol": 3.22}, "binding against two clusters, of 4 and 2 atoms": {"r²SCAN+rVV10": 0.04, "PBEsol": 0.05}, "binding against two clusters, of 3 and 3 atoms": {"r²SCAN+rVV10": -0.08, "PBEsol": -0.21}}, "agreement_on_the_sign": {"heaped less flat, for the whole cluster (positive if flat is lower)": "all 2 methods agree", "binding per atom, against lone adatoms": "all 2 methods agree"}, "changes_of_form": ["In RPBE the flat cluster came too near its periodic image."], "structures_in_r²SCAN+rVV10": {"surface_cell_ang": [[10.79, 0.0], [-5.39, 9.34]], "flat": {"shape": "planar", "raised_atoms": 0, "distances_between_neighbours_ang": [3.13, 3.15, 3.17, 3.17, 3.19, 3.26, 3.29], "each_atom's_nearest_in_the_slab_ang": ["Ru 2.74, Ru 2.93, Ru 2.93, O 3.04, O 3.05", "Ru 2.76, Ru 2.85, O 2.91, Ru 2.98, O 3.05", "O 2.47, Ru 2.74", "Ru 2.75, Ru 2.86, O 2.94, Ru 2.98, O 3.02", "Ru 2.76, Ru 2.86, O 2.97, O 3.09", "Ru 2.76, Ru 2.86, O 3.11"], "heights_over_the_clean_slab's_highest_atom_but_H_ang": [1.25, 1.25, 1.34, 1.25, 1.32, 1.33], "largest_move_of_a_slab_atom_but_H_ang": 0.18, "bader_charge_e": 2.14, "atoms'_Hirshfeld_moments_muB": [0.0, 0.0, 0.0, 0.0, 0.0, 0.0], "moment_of_the_cell_muB": 0.0, "work_function_eV": 4.44, "binding_within_the_cluster_lifted_off_and_frozen_eV": 7.32, "binding_of_that_frozen_cluster_to_the_slab_eV": 12.07, "distance_to_its_periodic_image_ang": 4.4, "atoms_from_its_middle_ang": ["In -3.46 -2.00 -0.04", "In -1.96 0.75 -0.04", "In 2.74 1.62 0.05", "In -0.29 -2.08 -0.04", "In 0.04 3.24 0.03", "In 2.93 -1.54 0.04"], "nearest_slab_atoms_ang": ["O 0.88 0.49 -1.12", "Ru -4.53 -2.62 -2.48", "Ru 3.58 2.06 -2.52", "Ru 0.91 -2.62 -2.47", "Ru -0.43 4.39 -2.44", "Ru 3.59 -2.58 -2.44", "Ru -1.80 2.08 -2.46", "Ru -3.13 -0.30 -2.41", "Ru -1.82 -2.58 -2.40", "Ru 0.89 2.07 -2.44", "Ru 2.25 -0.28 -2.44", "O -4.60 0.54 -1.25", "O -1.82 -4.27 -1.25", "O -1.88 5.14 -1.23", "Ru -0.50 -0.30 -2.42", "Ru 4.84 -0.33 -2.42"]}, "heaped": {"shape": "three-dimensional", "raised_atoms": 1, "distances_between_neighbours_ang": [3.02, 3.02, 3.02, 3.08, 3.08, 3.27, 3.5, 3.5], "each_atom's_nearest_in_the_slab_ang": ["Ru 2.74, Ru 2.83, O 2.91, Ru 2.99, O 3.13", "Ru 2.69, O 2.79, Ru 2.99", "O 4.64", "Ru 2.74, Ru 2.83, O 2.91, Ru 2.99, O 3.13", "Ru 2.75, Ru 2.75, O 3.11, O 3.11", "Ru 2.69, O 2.78, Ru 2.99"], "heights_over_the_clean_slab's_highest_atom_but_H_ang": [1.26, 1.28, 3.54, 1.26, 1.27, 1.28], "largest_move_of_a_slab_atom_but_H_ang": 0.14, "bader_charge_e": 1.86, "atoms'_Hirshfeld_moments_muB": [0.0, 0.0, 0.0, 0.0, 0.0, 0.0], "moment_of_the_cell_muB": 0.0, "work_function_eV": 4.34, "binding_within_the_cluster_lifted_off_and_frozen_eV": 7.64, "binding_of_that_frozen_cluster_to_the_slab_eV": 10.98, "distance_to_its_periodic_image_ang": 4.4, "atoms_from_its_middle_ang": ["In 0.57 1.56 -0.39", "In 3.55 0.80 -0.37", "In -1.21 0.70 1.90", "In -1.07 -1.28 -0.39", "In -2.93 1.69 -0.38", "In 1.09 -3.47 -0.37"], "nearest_slab_atoms_ang": ["Ru 4.48 0.53 -2.88", "Ru 1.78 -4.15 -2.88", "Ru 0.46 2.87 -2.79", "Ru -2.26 -1.84 -2.79", "Ru -3.65 0.58 -2.79", "Ru -2.33 2.87 -2.79", "O 1.84 -1.06 -1.53", "Ru 1.77 0.59 -2.76", "Ru 0.38 -1.83 -2.76", "O -3.70 -1.06 -1.60", "O -0.93 3.74 -1.60", "Ru -0.94 0.54 -2.76", "Ru 3.04 2.85 -2.77", "Ru -0.95 -4.06 -2.77", "O 4.44 3.66 -1.60", "Ru -4.90 2.83 -2.75"]}}, "lone_adatom": {"binding_against_the_free_atom_eV": {"r²SCAN+rVV10": 3.14, "RPBE": 2.38, "PBEsol": 3.1}, "in_r²SCAN+rVV10": {"each_atom's_nearest_in_the_slab_ang": ["O 2.43, Ru 2.78"], "heights_over_the_clean_slab's_highest_atom_but_H_ang": [1.34], "largest_move_of_a_slab_atom_but_H_ang": 0.09, "bader_charge_e": 0.57, "atoms'_Hirshfeld_moments_muB": [0.0], "moment_of_the_cell_muB": 0.0, "work_function_eV": 4.79}}, "free_atom's_unpaired_electrons": {"r²SCAN+rVV10": 1.0, "RPBE": 1.0, "PBEsol": 1.0}, "clean_slab_in_r²SCAN+rVV10": {"work_function_eV": 5.3}, "other_runs": "Those of the lone adatom, the clean slab and the other references are in this pair's record of two atoms, and each smaller cluster's in its own.", "notes_on_the_results": {"doubts": ["With 6 In a learned potential gave a lower structure that came too near its periodic image, such as an endless chain, so a larger cell may hold a lower and longer shape.", "The clean slab is magnetic in r²SCAN+rVV10, which may be an artefact, and the energies there include whatever of that magnetism the metal quenches."]}, "run_times": ["relaxations with a learned potential, and not DFT, 5 runs (74 atoms): 1 to 30 s each on one shared H100.", "search for a cluster's structures on the learned potential PET-MAD-S v1.6.0 (74 atoms): 744 s on 8 vCPUs (AMD EPYC).", "search for a cluster's structures on the learned potential PET-OMat-S v1.0.0 (74 atoms): 494 s on 8 vCPUs (AMD EPYC).", "r²SCAN+rVV10 points of a first look at a cluster, in the DFT code, 5 runs (74 atoms): 96 to 423 s each on 8 vCPUs (AMD EPYC 9755, Intel Xeon).", "r²SCAN+rVV10 points of a first look at a cluster (first steps chosen on PET-MAD-S v1.6.0, corrected to them), in the DFT code, 11 runs (74 atoms): 86 to 155 s each on 8 vCPUs (AMD EPYC, AMD EPYC 9755, Intel Xeon).", "r²SCAN+rVV10 points of a first look at a cluster (first steps chosen on PET-OMat-S v1.0.0, corrected to them), in the DFT code, 7 runs (74 atoms): 89 to 403 s each on 8 vCPUs (AMD EPYC, AMD EPYC 9755, Intel Xeon).", "r²SCAN+rVV10 points that relax a cluster (first steps chosen on PET-MAD-S v1.6.0, corrected to them), in the DFT code (74 atoms): 151 s on 8 vCPUs (Intel Xeon).", "r²SCAN+rVV10 points that relax a cluster, with the search for lower states (first steps chosen on PET-MAD-S v1.6.0, corrected to them), in the DFT code, 2 runs (74 atoms): 1,692 to 2,299 s each on 16 vCPUs (AMD EPYC, Intel Xeon 6975P-C).", "r²SCAN+rVV10 points that relax a cluster, with the search for lower states (first steps chosen on PET-OMat-S v1.0.0, corrected to them), in the DFT code (74 atoms): 2,584 s on 16 vCPUs (AMD EPYC).", "RPBE points that relax a cluster, with the search for lower states (first steps chosen on PET-MAD-S v1.6.0, corrected to them), in the DFT code, 2 runs (74 atoms): 487 to 558 s each on 16 vCPUs (AMD EPYC).", "PBEsol points that relax a cluster, with the search for lower states (first steps chosen on PET-MAD-S v1.6.0, corrected to them), in the DFT code, 2 runs (74 atoms): 357 to 742 s each on 16 vCPUs (AMD EPYC, Intel Xeon).", "r²SCAN+rVV10 single points of a cluster lifted off its slab, with the search for lower states, in the DFT code, 2 runs (6 atoms): 576 to 755 s each on 8 vCPUs (AMD EPYC, Intel Xeon)."]}